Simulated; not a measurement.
{"formula": "Ca5P3", "space_group": "Pnma", "property": "Bader charges", "method": {"name": "r²SCAN+rVV10, with Bader's analysis of the density", "program": "our DFT code", "known_error": "In our tests on over 100 crystals, our DFT code's and VASP's mean charges of an element differed by 0.01 e in the median, and by about 0.3 e at most, in perchlorates, where our DFT code's match a calculation with all the electrons."}, "notes": ["Sites are numbered by element in the order of the structure's list, and are given only where an element's atoms differ by 0.05 e or more.", "A Bader charge is not an oxidation state: in a salt it's usually smaller, and in an alloy it also counts how the atoms share the space.", "Our own script averages the atoms' charges, and gives any maximum of the density on a bond between two like atoms of a non-metal or metalloid to those atoms.", "The remaining notes are on the crystal's structure and ground state.", "r²SCAN+rVV10 can choose the wrong magnetic order, or give one to a crystal that really has none."], "caution": "The crystal's structure or ground state is in some doubt; see the notes after the results.", "values": {"mean_charges_e": {"Ca": 1.34, "P": -2.13}, "charges_of_unlike_sites_e": {"Ca1": 1.31, "Ca2": 1.41, "Ca3": 1.36, "Ca4": 1.29}, "mean_basin_volumes_Å3": {"Ca": 15.2, "P": 39.2}, "electrons_outside_the_atoms_per_formula_unit": 0.29}, "structure": {"cell": {"a": 11.813, "b": 8.697, "c": 7.673}, "sites": [["Ca", "4c", 0.004, 0.25, 0.0363], ["Ca", "4c", 0.2207, 0.25, 0.3195], ["Ca", "4c", 0.3007, 0.25, 0.8423], ["Ca", "8d", 0.0872, 0.0359, 0.6819], ["P", "4c", 0.4872, 0.25, 0.0735], ["P", "8d", 0.173, 0.5096, 0.051]], "relaxed_in": "r²SCAN+rVV10", "starting_structure": "a guess, made by putting other elements into another crystal's structure, and relaxing or resizing it with learned potentials"}, "ground_state": {"method": "r²SCAN+rVV10", "program": "our DFT code", "energy_above_hull_meV_per_atom": 9, "magnetic_order": "ferromagnetic", "kind_of_order_is_decided_in_this_method": false}, "notes_on_the_results": {"notes": ["The density has maxima away from the nuclei, whose 0.29 electrons per formula unit belong to no atom.", "The remaining notes are on the crystal's structure and ground state.", "The crystal lies 9 meV per atom above another structure of this formula, one built by analogy with a form of Ca₅As₃, in space group P6_3/mcm.", "The magnetic order is undecided, since a rougher run with opposed spins, which are slight within the atomic spheres, ended near or below parallel spins and wasn't followed up.", "Where a spin is spread over several atoms, as here, the gap in r²SCAN+rVV10 was typically about half of HSE06's in our tests."]}, "run_times": {"this_property": ["Our DFT code, r²SCAN+rVV10 single point with Bader charges (32 atoms, 72 k-points, spin-polarised): 2.7 min on 16 vCPUs (Intel Xeon)."]}}